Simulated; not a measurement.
{"material": "Pnnm RuSb₂(101) on P4/mmm K₂PdCl₄(001)", "family": "junctions of semiconductors and insulators", "design": {"substrate": "K2PdCl4", "film": "RuSb2", "fit": 1}, "method": "One abrupt interface between two stoichiometric slabs in vacuum, at 0 K, with the film strained to the substrate. Indices are on the axes of each space group's standard setting. Each crystal was relaxed beforehand in r²SCAN+rVV10 in VASP. The learned potential PET-MAD ranked its faces and endings, and with D3 chose the arrangement, and but for magnetic metals and some other magnets set the film's thinning and inner displacements and each slab's far face, which DFT holds as they are. r²SCAN+rVV10 in our DFT code (PAW, 480 eV, dipole correction) relaxed up to 6 Å on each side of the interface, and the same atoms of each slab alone, for up to three pairs of endings. The values are those of the pair with the highest work of separation less the cost of its two cuts, which is the potential's less what the bare slabs gain in DFT. Band edges are those of the unstrained bulk crystals in HSE06, plus any spin–orbit shift from r²SCAN in VASP, lined up by the atoms' potentials in each slab's middle, and followed to the interface along any field there.", "check_against_measurements": {"summary": "The valence offsets were compared with published measurements on 103 pairs, whatever face was measured, and the conduction offsets on 40, many of them derived from measured gaps. They were 0.91 and 0.93 eV off (root mean square). Half of the valence offsets were within 0.38 eV, but 19 missed by over 1 eV, and the worst by 3.9 eV. Sorted afterwards, those with a face that is said to be made neutral by a partly filled plane, or with a warning of a field, did no better than predicting no change, and those with a gap of over 6 eV were about 1.2 eV off. The work and the dipole are unchecked. About a fifth of the library was added after this comparison: most of its magnets, ordered alloys and semimetals, every crystal of over 24 atoms, and those with Pr, Nd or a noble gas.", "properties": {"valence offset": {"bar": "missed, with a mean error in a change of 0.92 eV, against a bar of 0.35 and 1.76 for predicting no change", "least_change_taken_as_resolved": "0.95 eV"}, "conduction offset": {"bar": "missed, with a mean error in a change of 0.70 eV, against a bar of 0.35 and 1.42 for predicting no change", "least_change_taken_as_resolved": "0.95 eV"}}}, "warnings": ["Nothing tests how far the two crystals would react in time, or whether this interface could be grown. Other faces, endings or oxygen contents can give very different values."], "caution": "Some of these results are doubtful; see the notes after them.", "substrate": {"formula": "K2PdCl4", "space_group": "P4/mmm", "lattice_lengths_A": [7.004, 7.004, 4.011], "face": "(001)", "cells_in_the_ending": 1, "outer_planes_before_relaxing": "K, PdCl₄ at 2.0 Å (the cut goes through a plane of K₂, and leaves it partly filled, with K)", "on_the_relaxed_bare_face": "each element's outermost atom lies at a depth of 0.0 Å for K, 1.4 Å for Cl and 1.4 Å for Pd", "hse06_gap_eV": 3.05, "r2scan_rvv10_gap_without_spin_orbit_coupling_eV": 1.65, "spin_orbit_coupling_included": true, "bare_ionisation_energy_eV": 5.32, "bare_electron_affinity_eV": 2.27}, "film": {"formula": "RuSb2", "space_group": "Pnnm", "lattice_lengths_A": [5.96, 6.696, 3.201], "face": "(101)", "cells_in_the_ending": 1, "outer_planes_before_relaxing": "Sb₂, Ru₂ at 0.5 Å, Sb₂ at 1.0 Å, Sb₂ at 2.8 Å", "on_the_relaxed_bare_face": "each element's outermost atom lies at a depth of 0.0 Å for Sb and 0.5 Å for Ru", "note": "The lattice lengths are the unstrained crystal's, and the bare levels the strained film's.", "hse06_gap_eV": 0.52, "r2scan_rvv10_gap_without_spin_orbit_coupling_eV": 0.17, "spin_orbit_coupling_included": true, "bare_ionisation_energy_eV": 4.94, "bare_electron_affinity_eV": 4.42}, "fit": "1 cell of RuSb₂(101) on 1 of K₂PdCl₄(001), with [010] along [100], in 49.1 Å² and 83 atoms; the film is strained by +4.6% and +3.5% in the plane and −1.6% along its normal", "values": {"valence_offset_eV": 2.31, "conduction_offset_eV": -0.22, "work_of_separation_J_per_m2": 0.4, "shortest_distance_across_A": 2.51, "interface_dipole_eV": 1.93, "alignment": "straddling (type I), with the lower conduction edge in RuSb₂ and the higher valence edge in RuSb₂"}, "standard_errors": {"valence_offset_eV": 0.2, "conduction_offset_eV": 0.2, "interface_dipole_eV": 0.2}, "definitions": {"valence_offset_eV": "The film's valence edge less the substrate's.", "conduction_offset_eV": "The film's conduction edge less the substrate's.", "work_of_separation_J_per_m2": "The energy to part the interface into two relaxed slabs, with the film still strained.", "shortest_distance_across_A": "The shortest distance between an atom of the substrate and one of the film.", "interface_dipole_eV": "How far joining raises the film's levels against the substrate's, from where a common vacuum level puts them.", "standard_errors": "Rough allowances for tied endings, a field in a slab, charge in r²SCAN's bands or a semimetal's gap on the k-mesh. They aren't statistical, and leave out the method's own error."}, "search": ["the learned potential PET-MAD, with D3's dispersion, relaxed 32 placings, and has a work of separation of 0.54 J/m² for this one", "K₂PdCl₄ ends, before relaxing and in one cell of its face, in K, PdCl₄ at 2.0 Å (the cut goes through a plane of K₂, and leaves it partly filled, with K)", "RuSb₂ ends, before relaxing and in one cell of its face, in Sb₂, Ru₂ at 0.5 Å, Sb₂ at 1.0 Å, Sb₂ at 2.8 Å"], "other_endings": [], "bonding": "shortest distance across 2.51 Å (Ru–Cl, the film's atom first); contacts within 1.17 times their covalent radii and 0.7 Å of both atoms' shortest: Ru–Cl 2.0 per nm² at 2.51 Å, Sb–Pd 2.0 per nm² at 3.13 Å, Sb–K 2.0 per nm² at 3.34 Å, Ru–K 2.0 per nm² at 3.41 Å", "structure": {"cell_A": [[7.004, 0.0, 0.0], [0.0, 7.004, 0.0], [0.0, 0.0, 56.0]], "symbols": "K Pd Cl Cl Cl Cl K K Pd Cl Cl Cl Cl K K Pd Cl Cl Cl Cl K K Pd Cl Cl Cl Cl K K Pd Cl Cl Cl Cl K Sb Sb Ru Ru Sb Sb Sb Sb Ru Ru Sb Sb Sb Sb Ru Ru Sb Sb Sb Sb Ru Ru Sb Sb Sb Sb Ru Ru Sb Sb Sb Sb Ru Ru Sb Sb Sb Sb Ru Ru Sb Sb Sb Sb Ru Ru Sb Sb", "substrate_atoms": 35, "positions_from_the_learned_potential_A": [[0.01, 3.5, 7.37], [7.0, 7.0, 9.11], [5.36, 5.36, 9.07], [1.64, 1.63, 9.07], [1.64, 5.36, 9.08], [5.36, 1.63, 9.05], [7.0, 3.5, 11.14], [3.5, 0.0, 11.03], [0.0, 0.0, 13.11], [5.37, 5.37, 13.11], [1.64, 1.64, 13.11], [1.64, 5.37, 13.11], [5.37, 1.64, 13.11], [0.0, 3.5, 15.11], [3.5, 0.0, 15.11], [0.0, 0.0, 17.12], [5.37, 5.37, 17.12], [1.64, 1.64, 17.12], [1.64, 5.37, 17.12], [5.37, 1.64, 17.12], [0.0, 3.5, 19.12], [3.5, 0.0, 19.12], [0.0, 0.0, 21.13], [5.37, 5.37, 21.13], [1.64, 1.64, 21.13], [1.64, 5.37, 21.13], [5.37, 1.64, 21.13], [0.03, 3.51, 23.04], [3.51, 6.96, 23.09], [0.55, 6.83, 25.59], [5.68, 5.67, 24.82], [2.37, 1.09, 26.46], [1.89, 5.01, 24.99], [6.27, 1.77, 25.67], [4.07, 3.61, 26.15], [2.95, 0.79, 48.62], [4.37, 4.29, 48.63], [5.31, 1.84, 48.11], [2.02, 5.34, 48.11], [0.9, 2.88, 47.94], [6.42, 6.38, 47.95], [2.93, 6.25, 45.9], [4.4, 2.75, 45.91], [5.43, 0.22, 45.49], [1.89, 3.72, 45.49], [0.91, 1.27, 45.05], [6.42, 4.77, 45.04], [2.9, 4.63, 43.21], [4.43, 1.15, 43.21], [5.41, 5.64, 42.72], [1.91, 2.14, 42.72], [0.92, 6.65, 42.24], [6.41, 3.14, 42.24], [2.9, 3.07, 40.43], [4.43, 6.59, 40.44], [5.41, 4.08, 39.95], [1.91, 0.57, 39.95], [0.92, 5.08, 39.47], [6.41, 1.57, 39.46], [2.9, 1.5, 37.66], [4.43, 5.02, 37.66], [5.41, 2.51, 37.17], [1.91, 6.01, 37.17], [0.92, 3.52, 36.69], [6.41, 0.0, 36.68], [2.9, 6.93, 34.88], [4.43, 3.45, 34.89], [5.41, 0.94, 34.4], [1.91, 4.44, 34.4], [0.92, 1.95, 33.92], [6.41, 5.44, 33.91], [2.92, 5.34, 32.09], [4.41, 1.83, 32.1], [5.4, 6.38, 31.63], [1.92, 2.85, 31.62], [0.93, 0.35, 31.16], [6.41, 3.85, 31.23], [2.89, 3.72, 29.27], [4.42, 0.18, 29.23], [5.48, 4.72, 29.02], [1.83, 1.24, 28.88], [0.78, 5.75, 28.43], [6.44, 2.29, 28.51]], "relaxed_positions_A": [[0.01, 3.5, 7.37], [7.0, 7.0, 9.11], [5.36, 5.36, 9.07], [1.64, 1.63, 9.07], [1.64, 5.36, 9.08], [5.36, 1.63, 9.05], [7.0, 3.5, 11.14], [3.5, 0.0, 11.03], [0.0, 0.0, 13.11], [5.37, 5.37, 13.11], [1.64, 1.64, 13.11], [1.64, 5.37, 13.11], [5.37, 1.64, 13.11], [0.0, 3.5, 15.11], [3.5, 0.0, 15.11], [0.0, 0.0, 17.12], [5.37, 5.37, 17.12], [1.64, 1.64, 17.12], [1.64, 5.37, 17.12], [5.37, 1.64, 17.12], [0.0, 3.5, 19.12], [3.5, 0.0, 19.12], [0.0, 0.0, 21.13], [5.37, 5.37, 21.13], [1.64, 1.64, 21.13], [1.64, 5.37, 21.13], [5.37, 1.64, 21.13], [0.02, 3.52, 23.09], [3.49, 7.04, 23.16], [0.56, 6.87, 25.59], [5.67, 5.72, 24.77], [2.41, 1.07, 26.45], [1.91, 5.06, 24.88], [6.28, 1.87, 25.65], [4.04, 3.67, 26.14], [2.97, 0.77, 48.65], [4.4, 4.27, 48.66], [5.33, 1.81, 48.14], [2.04, 5.31, 48.14], [0.92, 2.85, 47.97], [6.44, 6.36, 47.97], [2.95, 6.22, 45.93], [4.42, 2.73, 45.94], [5.46, 0.2, 45.52], [1.91, 3.7, 45.52], [0.93, 1.24, 45.07], [6.44, 4.74, 45.07], [2.92, 4.61, 43.24], [4.45, 1.12, 43.24], [5.44, 5.62, 42.75], [1.93, 2.11, 42.75], [0.94, 6.63, 42.27], [6.43, 3.11, 42.26], [2.92, 3.04, 40.46], [4.45, 6.56, 40.46], [5.44, 4.05, 39.98], [1.93, 0.55, 39.98], [0.94, 5.06, 39.5], [6.43, 1.54, 39.49], [2.92, 1.47, 37.69], [4.45, 4.99, 37.69], [5.44, 2.48, 37.2], [1.93, 5.98, 37.2], [0.94, 3.49, 36.72], [6.43, -0.02, 36.71], [2.92, 6.91, 34.91], [4.45, 3.42, 34.91], [5.44, 0.91, 34.43], [1.93, 4.41, 34.43], [0.94, 1.92, 33.95], [6.43, 5.41, 33.94], [2.93, 5.31, 32.1], [4.42, 1.79, 32.12], [5.42, 6.35, 31.64], [1.93, 2.83, 31.65], [0.94, 0.31, 31.17], [6.42, 3.8, 31.26], [2.9, 3.65, 29.27], [4.42, 0.1, 29.23], [5.5, 4.66, 29.05], [1.84, 1.22, 28.89], [0.76, 5.68, 28.48], [6.45, 2.24, 28.53]], "largest_force_eV_per_A": 0.022}, "notes_on_the_results": {"warnings": ["K₂PdCl₄'s bare levels, and so the dipole, are those of its partly filled plane, and may be far from a real surface's. So may the line-up, where the crystals hardly bond.", "Alone, the slab of RuSb₂ has states deep in its gap, as a face that isn't fully reconstructed does. Its bare levels, the dipole and the work may therefore be far from a real surface's, and so may the line-up where the crystals hardly bond.", "In r²SCAN's narrower gaps the two crystals' bands overlap, so charge that passes between them may make the offsets too small.", "The joined cell has rearranged, moving an atom of K in K₂PdCl₄ by 3.5 Å, and another search could end elsewhere.", "Alone, the slab of K₂PdCl₄ has rearranged, moving an atom of K by 3.6 Å. Its bare levels are that slab's, and the work is measured against it."]}, "run_times": ["structure search with the learned potential PET-MAD and D3 (83 atoms): 282 s on 16 vCPUs (AMD EPYC).", "r²SCAN+rVV10 potentials and edges of a bulk crystal in our DFT code, 2 runs (6 to 7 atoms): 5 to 6 s each on 16 vCPUs (AMD EPYC, Intel Xeon).", "HSE06 band edges of a bulk crystal in our DFT code, 2 runs (6 to 7 atoms): 6 to 38 s each on 16 vCPUs (AMD EPYC, Intel Xeon).", "r²SCAN+rVV10 relaxation of a slab in our DFT code, 3 runs (35 to 83 atoms): 25 to 441 s each on 16 vCPUs (Intel Xeon).", "r²SCAN+rVV10 single point of a slab in our DFT code, 3 runs (35 to 83 atoms): 28 to 186 s each on 16 vCPUs (Intel Xeon)."]}